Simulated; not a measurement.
{"series": "Adsorption of the carboxylic acids, RCOOH, on Mo(110), with half a layer of O in threefold hollows (2×1)", "what_changes": "the group R", "about": "These values are gathered from the members' own records, and the series may have further members that aren't given here. A pair of members is compared in the methods that have both. The methods disagree on it if two put it in opposite orders, each by more than any stated margin, and it's otherwise too close to tell if one is within that margin. Signs are counted likewise. A percentage is null where the mean size is within the margin. Agreement between methods doesn't show that they're right.", "quantities": [{"quantity": "adsorption energy, in eV", "methods_and_checks": ["Plane-wave PAW DFT, with one adsorbate in a periodic slab's cell. A learned potential proposed the poses, r²SCAN+rVV10 relaxed the best, and the other functionals took its lowest structure, which they relaxed again on metals and left as it was elsewhere, so another form may be lower in them. Each value is for the lowest structure found in which the adsorbate stays whole, counted from the clean slab and the free adsorbate, and is negative for binding. A member that reacted in every start, or in effect in its lowest structure, is missing. Reactions weren't searched for and no barrier was calculated, so a member with no remark on a lower product may be only metastable too. Members can also differ in their cell, as each one's coverage shows, and unlike surfaces in their slab's thickness and in how fully they're ended."], "members": [{"member": "HCOOH", "note": "0.9 per nm²; O bonded to the surface's Mo at 2.20 Å, hydrogen-bonded; the search also met a lower product of a reaction, at -1.60 eV in r²SCAN+rVV10; its class is unchecked against measurements", "r²SCAN+rVV10": -1.25, "rev-vdW-DF2": -1.07, "vdW-DF2": -0.83}, {"member": "AcOH", "note": "0.9 per nm²; O bonded to the surface's Mo at 2.18 Å, hydrogen-bonded; its class is unchecked against measurements", "r²SCAN+rVV10": -1.48, "rev-vdW-DF2": -1.29, "vdW-DF2": -1.0}, {"member": "EtCOOH", "note": "0.9 per nm²; O bonded to the surface's Mo at 2.18 Å, hydrogen-bonded; its class is unchecked against measurements", "r²SCAN+rVV10": -1.54, "rev-vdW-DF2": -1.35, "vdW-DF2": -1.06}, {"member": "tBuCOOH", "note": "0.9 per nm²; O bonded to the surface's Mo at 2.22 Å, hydrogen-bonded; its class is unchecked against measurements", "r²SCAN+rVV10": -1.63, "rev-vdW-DF2": -1.41, "vdW-DF2": -1.15}, {"member": "CF3COOH", "note": "0.9 per nm²; O bonded to the surface's Mo at 2.26 Å, hydrogen-bonded; the search also met a lower product of a reaction, at -1.67 eV in r²SCAN+rVV10; its class is unchecked against measurements", "r²SCAN+rVV10": -1.19, "rev-vdW-DF2": -0.99, "vdW-DF2": -0.73}], "agreement": {"margin": 0.05, "all methods": {"on_each_member's_sign": {"agree": 5, "disagree": 0}, "on_each_pair's_order": {"agree": 10, "disagree": 0}}, "rev-vdW-DF2 against r²SCAN+rVV10": {"on_each_member's_sign": {"agree": 5, "disagree": 0}, "on_each_pair's_order": {"agree": 10, "disagree": 0}, "mean_difference": 0.196, "mean_absolute_difference_as_percent_of_the_mean_size": 13.8, "mean_absolute_difference_in_changes_between_members_as_percent_of_their_mean_size": 7.7}, "vdW-DF2 against r²SCAN+rVV10": {"on_each_member's_sign": {"agree": 5, "disagree": 0}, "on_each_pair's_order": {"agree": 10, "disagree": 0}, "mean_difference": 0.464, "mean_absolute_difference_as_percent_of_the_mean_size": 32.7, "mean_absolute_difference_in_changes_between_members_as_percent_of_their_mean_size": 12.0}}}]}